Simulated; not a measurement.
{"material": "amorphous Al₄₆Si₄₀Ta₁₄ oxynitride with 13% N", "family": "silicate, aluminate and oxynitride glasses", "design": {"Al": 46, "Mg": 0, "Sr": 0, "La": 0, "Y": 0, "Sc": 0, "Ta": 14, "Ti": 0, "nitrogen": 13}, "nominal_atomic_percent": {"Al": 16.86, "Si": 14.66, "Ta": 5.13, "O": 55.1, "N": 8.23}, "method": "One small cell of this glass, which a learned potential quenched from the melt. r²SCAN in the DFT code relaxed the atoms without spin, in a cell whose volume the potential had set, and HSE06 was run on the result. A gap lies between a cell's highest filled and lowest empty levels at Γ, so tail and defect states count. The formation energy is from the elements' crystals and O₂ and N₂ molecules, with no correction. The quench is many orders of magnitude faster than any real melt's, and the glass has no hydrogen or pores, so a deposited film may be denser or lighter. This composition may crystallise, unmix or lose nitrogen when it is really melted.", "check_against_measurements": "None of these values has been checked against measurements.", "atoms_in_the_cell": {"Al": 14, "N": 6, "O": 44, "Si": 11, "Ta": 4}, "shows_crystalline_order": false, "formation_energy_ev_per_atom": -2.75, "r2scan_gap_ev": 3.268, "hse06_gap_ev": 4.254, "relaxation": {"converged": true, "steps": 7, "energy_change_ev": -0.16, "largest_force_left_ev_per_angstrom": 0.024}, "structure_from_the_learned_potential": {"cubic_cell_side_angstrom": 10.142, "positions_angstrom": {"Al": [[9.43, 0.589, 1.98], [1.934, 1.609, 0.681], [7.782, 1.179, 9.618], [6.607, 9.335, 1.622], [5.872, 1.672, 7.322], [7.82, 8.928, 7.211], [1.396, 4.378, 4.213], [1.195, 3.296, 6.594], [0.958, 8.623, 6.818], [3.473, 1.983, 5.759], [5.79, 3.977, 5.111], [0.063, 9.642, 9.332], [7.15, 6.362, 6.728], [9.266, 6.161, 3.156]], "N": [[4.124, 0.535, 7.158], [4.269, 0.631, 4.6], [8.465, 5.135, 6.641], [9.278, 5.658, 9.156], [3.204, 0.998, 9.654], [1.329, 9.866, 8.061]], "O": [[7.58, 3.4, 4.743], [1.149, 9.137, 5.199], [8.506, 10.038, 8.604], [7.845, 0.352, 1.119], [9.419, 7.951, 7.179], [9.358, 5.924, 1.417], [4.998, 2.854, 6.214], [0.473, 7.051, 3.701], [1.586, 7.047, 7.254], [6.388, 4.627, 9.711], [2.516, 4.995, 3.102], [3.601, 4.345, 9.144], [10.015, 9.433, 2.899], [0.364, 0.711, 0.539], [6.488, 0.057, 6.547], [4.823, 8.266, 5.586], [6.719, 7.93, 0.621], [2.705, 1.269, 2.237], [5.92, 8.97, 3.191], [9.732, 2.689, 6.298], [5.044, 9.111, 9.17], [6.856, 7.536, 8.107], [1.18, 4.352, 8.116], [4.7, 6.465, 3.344], [4.797, 6.594, 9.473], [0.066, 8.11, 0.027], [2.162, 2.963, 5.004], [9.781, 4.439, 3.604], [4.492, 4.841, 1.343], [2.491, 8.75, 3.025], [6.017, 1.35, 9.186], [7.608, 6.576, 3.472], [5.919, 5.651, 5.683], [2.315, 2.14, 7.273], [1.601, 5.881, 0.07], [5.099, 0.189, 1.281], [7.37, 7.848, 5.746], [7.315, 2.67, 7.299], [1.563, 3.266, 0.402], [4.889, 3.869, 3.678], [9.138, 1.937, 3.012], [0.93, 4.958, 5.807], [8.501, 2.756, 9.871], [7.738, 3.992, 2.087]], "Si": [[4.748, 0.434, 9.802], [8.547, 3.358, 3.334], [5.877, 7.763, 9.415], [2.003, 4.425, 9.542], [0.089, 6.528, 0.151], [8.343, 3.455, 6.369], [4.094, 5.012, 2.887], [4.81, 5.064, 9.95], [0.955, 8.59, 3.713], [2.659, 0.724, 8.053], [4.912, 9.821, 5.936]], "Ta": [[6.082, 7.348, 4.288], [3.789, 10.102, 2.901], [8.158, 4.49, 0.219], [0.05, 5.94, 7.32]]}}, "structure_relaxed_by_dft": {"cubic_cell_side_angstrom": 10.142, "positions_angstrom": {"Al": [[9.464, 0.594, 2.006], [1.964, 1.598, 0.692], [7.782, 1.182, 9.629], [6.614, 9.337, 1.605], [5.861, 1.67, 7.305], [7.806, 8.907, 7.197], [1.395, 4.427, 4.232], [1.19, 3.285, 6.576], [0.932, 8.618, 6.846], [3.463, 1.999, 5.723], [5.778, 3.969, 5.097], [0.069, 9.63, 9.352], [7.162, 6.356, 6.694], [9.267, 6.193, 3.162]], "N": [[4.114, 0.528, 7.14], [4.272, 0.657, 4.6], [8.474, 5.136, 6.628], [9.286, 5.644, 9.186], [3.207, 1.014, 9.63], [1.31, 9.875, 8.067]], "O": [[7.566, 3.388, 4.74], [1.183, 9.138, 5.237], [8.495, 10.029, 8.629], [7.869, 0.36, 1.148], [9.397, 7.955, 7.181], [9.372, 5.91, 1.426], [4.989, 2.858, 6.218], [0.492, 7.048, 3.738], [1.543, 7.052, 7.341], [6.374, 4.65, 9.696], [2.487, 5.021, 3.074], [3.594, 4.356, 9.127], [10.038, 9.425, 2.921], [0.378, 0.718, 0.554], [6.486, 0.051, 6.535], [4.799, 8.281, 5.508], [6.735, 7.944, 0.598], [2.743, 1.223, 2.242], [5.89, 8.981, 3.16], [9.725, 2.68, 6.276], [5.043, 9.11, 9.128], [6.839, 7.5, 8.103], [1.149, 4.303, 8.148], [4.725, 6.425, 3.308], [4.76, 6.612, 9.517], [0.069, 8.109, 0.066], [2.142, 2.985, 4.983], [9.763, 4.472, 3.645], [4.471, 4.776, 1.335], [2.526, 8.747, 3.067], [6.019, 1.346, 9.169], [7.618, 6.666, 3.429], [5.933, 5.655, 5.625], [2.318, 2.134, 7.239], [1.607, 5.873, 0.07], [5.109, 0.172, 1.242], [7.358, 7.846, 5.729], [7.31, 2.671, 7.288], [1.596, 3.256, 0.425], [4.821, 3.838, 3.702], [9.186, 1.968, 3.02], [0.955, 4.97, 5.85], [8.5, 2.779, 9.868], [7.742, 4.012, 2.091]], "Si": [[4.742, 0.422, 9.774], [8.555, 3.376, 3.344], [5.869, 7.76, 9.402], [2.002, 4.418, 9.558], [0.105, 6.529, 0.167], [8.35, 3.463, 6.361], [4.068, 4.992, 2.878], [4.789, 5.069, 9.955], [0.99, 8.588, 3.751], [2.647, 0.721, 8.033], [4.908, 9.815, 5.926]], "Ta": [[6.062, 7.339, 4.268], [3.841, 10.074, 2.92], [8.143, 4.508, 0.227], [0.073, 5.908, 7.355]]}}, "run_times": ["a learned potential's quench at 7 K/ps in LAMMPS, 4 melts to a run, 4 runs (398 to 401 atoms): 3,099 to 4,263 s each on 4 vCPUs (AMD EPYC).", "a learned potential's quench of 6 small cells in LAMMPS (79 atoms): 215 s on 4 vCPUs (AMD EPYC).", "r²SCAN relaxation, 6 runs (79 to 82 atoms): 49 to 113 s each on 16 vCPUs (Intel Xeon).", "r²SCAN single point, 6 runs (79 to 82 atoms): 7 to 15 s each on 16 vCPUs (AMD EPYC, Intel Xeon).", "HSE06 single point, 6 runs (79 to 82 atoms): 20 to 31 s each on 16 vCPUs (Intel Xeon)."]}